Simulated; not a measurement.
{"series": "Selective deposition: Ru(tmm)(CO)₃ [tricarbonyl(trimethylenemethane)ruthenium] on a layer of SiMe₂(nOct)(NMe₂) [(dimethylamino)dimethyl(octyl)silane] on each surface", "what_changes": "the surface", "about": "These values are gathered from the members' own records, and the series may have further members that aren't given here. A pair of members is compared in the methods that have both. The methods disagree on it if two put it in opposite orders, each by more than any stated margin, and it's otherwise too close to tell if one is within that margin. Signs are counted likewise. A percentage is null where the mean size is within the margin. Agreement between methods doesn't show that they're right.", "quantities": [{"quantity": "the whole precursor's adsorption energy on the full layer, in eV", "methods_and_checks": ["Plane-wave PAW DFT on slabs in the DFT code. Learned potentials proposed the structures, r²SCAN+rVV10 converged them, and any other method is a single point on those. Energies have no zero-point terms. Each member has the fastest of its searched reactions, by transition-state theory at 250 °C and 10 Pa, so the sort can change along the series. A product can fall back until its by-product leaves, or until a further step uses it up, which is assumed to take a second. An H atom that splits off an arriving molecule on a metal is assumed not to return. The layer is one packing in a small periodic cell, on an ideal slab, and a missing molecule repeats in every cell. A real layer has a range of gaps, and boundaries and dirt, and can spread aside to make room. A co-reactant can also change it, as by hydrolysing a silane's remaining ligands. So these numbers don't say whether a real film grows. No barrier in a layer has been checked against a measurement. Forty cases on layers were searched again, from another seed and with twice the effort. In r²SCAN+rVV10, 76 bound states moved by 0.06 eV on average (5% of the binding), and three were lower by 0.2 to 0.9 eV. 126 reactions' tops moved by 0.15 eV (13% of their mean distance from the gas's level): 12 were lower by 0.2 to 1.3 eV, and 14 higher by 0.2 to 1.0. So the fastest rate at 250 °C moved over a hundredfold on 17 of 75 faces. Both searches share their potentials and their rules for sites, and can miss the same path. These are calculated steps on ideal slabs, and no forecast of whether or where a film grows, even where the methods agree. A rule that we built on such steps called 22 of 50 published cases of selective deposition rightly (44%), where always saying “no selectivity” gets 25."], "members": [{"member": "bare Cu(111)", "r²SCAN+rVV10": -0.59, "rev-vdW-DF2": -0.51, "optB88-vdW": -0.75}, {"member": "bare Ru(0001)", "note": "It binds more strongly beyond a barrier to its entry.", "r²SCAN+rVV10": -1.01, "rev-vdW-DF2": -0.83, "optB88-vdW": -1.17}, {"member": "methylated amorphous SiO₂ (a model of SiOCH), with 2.8 Si–CH₃ and 1.4 OH per nm²", "r²SCAN+rVV10": -0.53, "rev-vdW-DF2": -0.49, "optB88-vdW": -0.73, "HSE06-D3(BJ)": -0.58, "ωB97M-V": -0.59}]}, {"quantity": "the energy of the fastest reaction's top on the full layer, from the reactants, in eV", "methods_and_checks": ["Plane-wave PAW DFT on slabs in the DFT code. Learned potentials proposed the structures, r²SCAN+rVV10 converged them, and any other method is a single point on those. Energies have no zero-point terms. Each member has the fastest of its searched reactions, by transition-state theory at 250 °C and 10 Pa, so the sort can change along the series. A product can fall back until its by-product leaves, or until a further step uses it up, which is assumed to take a second. An H atom that splits off an arriving molecule on a metal is assumed not to return. The layer is one packing in a small periodic cell, on an ideal slab, and a missing molecule repeats in every cell. A real layer has a range of gaps, and boundaries and dirt, and can spread aside to make room. A co-reactant can also change it, as by hydrolysing a silane's remaining ligands. So these numbers don't say whether a real film grows. No barrier in a layer has been checked against a measurement. Forty cases on layers were searched again, from another seed and with twice the effort. In r²SCAN+rVV10, 76 bound states moved by 0.06 eV on average (5% of the binding), and three were lower by 0.2 to 0.9 eV. 126 reactions' tops moved by 0.15 eV (13% of their mean distance from the gas's level): 12 were lower by 0.2 to 1.3 eV, and 14 higher by 0.2 to 1.0. So the fastest rate at 250 °C moved over a hundredfold on 17 of 75 faces. Both searches share their potentials and their rules for sites, and can miss the same path. These are calculated steps on ideal slabs, and no forecast of whether or where a film grows, even where the methods agree. A rule that we built on such steps called 22 of 50 published cases of selective deposition rightly (44%), where always saying “no selectivity” gets 25."], "members": [{"member": "bare Cu(111)", "note": "Ru(tmm)(CO)₃ → Ru(tmm)(CO)₂* + CO*. Its top is a constrained structure, and no saddle. Somewhere on its path inhibitors have moved across the face, with no barrier calculated for that.", "r²SCAN+rVV10": 0.33, "rev-vdW-DF2": 0.6, "optB88-vdW": 0.34}, {"member": "bare Ru(0001)", "note": "Ru(tmm)(CO)₃ → Ru(tmm)(CO)₃*, between the inhibitors. Its top is a constrained structure, and no saddle.", "r²SCAN+rVV10": -0.33, "rev-vdW-DF2": -0.16, "optB88-vdW": -0.62}, {"member": "methylated amorphous SiO₂ (a model of SiOCH), with 2.8 Si–CH₃ and 1.4 OH per nm²", "note": "Ru(tmm)(CO)₃ → Ru(tmm)(CO)₂* + CO.", "r²SCAN+rVV10": 1.43, "rev-vdW-DF2": 1.54, "optB88-vdW": 1.23, "HSE06-D3(BJ)": 1.42, "ωB97M-V": 1.14}]}, {"quantity": "the whole precursor's adsorption energy on the layer with one molecule missing, in eV", "methods_and_checks": ["Plane-wave PAW DFT on slabs in the DFT code. Learned potentials proposed the structures, r²SCAN+rVV10 converged them, and any other method is a single point on those. Energies have no zero-point terms. Each member has the fastest of its searched reactions, by transition-state theory at 250 °C and 10 Pa, so the sort can change along the series. A product can fall back until its by-product leaves, or until a further step uses it up, which is assumed to take a second. An H atom that splits off an arriving molecule on a metal is assumed not to return. The layer is one packing in a small periodic cell, on an ideal slab, and a missing molecule repeats in every cell. A real layer has a range of gaps, and boundaries and dirt, and can spread aside to make room. A co-reactant can also change it, as by hydrolysing a silane's remaining ligands. So these numbers don't say whether a real film grows. No barrier in a layer has been checked against a measurement. Forty cases on layers were searched again, from another seed and with twice the effort. In r²SCAN+rVV10, 76 bound states moved by 0.06 eV on average (5% of the binding), and three were lower by 0.2 to 0.9 eV. 126 reactions' tops moved by 0.15 eV (13% of their mean distance from the gas's level): 12 were lower by 0.2 to 1.3 eV, and 14 higher by 0.2 to 1.0. So the fastest rate at 250 °C moved over a hundredfold on 17 of 75 faces. Both searches share their potentials and their rules for sites, and can miss the same path. These are calculated steps on ideal slabs, and no forecast of whether or where a film grows, even where the methods agree. A rule that we built on such steps called 22 of 50 published cases of selective deposition rightly (44%), where always saying “no selectivity” gets 25."], "members": [{"member": "bare Cu(111)", "r²SCAN+rVV10": -1.25, "rev-vdW-DF2": -0.63, "optB88-vdW": -0.71}, {"member": "bare Ru(0001)", "note": "It binds more strongly beyond a barrier to its entry.", "r²SCAN+rVV10": -0.5, "rev-vdW-DF2": -0.35, "optB88-vdW": -0.57}]}, {"quantity": "the energy of the fastest reaction's top on the layer with one molecule missing, from the reactants, in eV", "methods_and_checks": ["Plane-wave PAW DFT on slabs in the DFT code. Learned potentials proposed the structures, r²SCAN+rVV10 converged them, and any other method is a single point on those. Energies have no zero-point terms. Each member has the fastest of its searched reactions, by transition-state theory at 250 °C and 10 Pa, so the sort can change along the series. A product can fall back until its by-product leaves, or until a further step uses it up, which is assumed to take a second. An H atom that splits off an arriving molecule on a metal is assumed not to return. The layer is one packing in a small periodic cell, on an ideal slab, and a missing molecule repeats in every cell. A real layer has a range of gaps, and boundaries and dirt, and can spread aside to make room. A co-reactant can also change it, as by hydrolysing a silane's remaining ligands. So these numbers don't say whether a real film grows. No barrier in a layer has been checked against a measurement. Forty cases on layers were searched again, from another seed and with twice the effort. In r²SCAN+rVV10, 76 bound states moved by 0.06 eV on average (5% of the binding), and three were lower by 0.2 to 0.9 eV. 126 reactions' tops moved by 0.15 eV (13% of their mean distance from the gas's level): 12 were lower by 0.2 to 1.3 eV, and 14 higher by 0.2 to 1.0. So the fastest rate at 250 °C moved over a hundredfold on 17 of 75 faces. Both searches share their potentials and their rules for sites, and can miss the same path. These are calculated steps on ideal slabs, and no forecast of whether or where a film grows, even where the methods agree. A rule that we built on such steps called 22 of 50 published cases of selective deposition rightly (44%), where always saying “no selectivity” gets 25."], "members": [{"member": "bare Cu(111)", "note": "Ru(tmm)(CO)₃ → Ru(tmm)(CO)₂* + CO*.", "r²SCAN+rVV10": -0.87, "rev-vdW-DF2": -0.17, "optB88-vdW": -0.22}, {"member": "bare Ru(0001)", "note": "Ru(tmm)(CO)₃ → Ru(tmm)(CO)₃*, between the inhibitors. Its top is a constrained structure, and no saddle.", "r²SCAN+rVV10": -0.41, "rev-vdW-DF2": -0.1, "optB88-vdW": -0.02}]}]}